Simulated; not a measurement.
{"material": "P3₁21 Te(10-10) on I-42d MgSiAs₂(001)", "family": "junctions of semiconductors and insulators", "design": {"substrate": "MgSiAs2", "film": "Te", "fit": 1}, "method": "One abrupt interface between two stoichiometric slabs in vacuum, at 0 K, with the film strained to the substrate. Indices are on the axes of each space group's standard setting. Each crystal was relaxed beforehand in r²SCAN+rVV10 in VASP. The learned potential PET-MAD ranked its faces and endings, and with D3 chose the arrangement, and but for magnetic metals and some other magnets set the film's thinning and inner displacements and each slab's far face, which DFT holds as they are. r²SCAN+rVV10 in our DFT code (PAW, 480 eV, dipole correction) relaxed up to 6 Å on each side of the interface, and the same atoms of each slab alone, for up to three pairs of endings. The values are those of the pair with the highest work of separation less the cost of its two cuts, which is the potential's less what the bare slabs gain in DFT. Band edges are those of the unstrained bulk crystals in HSE06, plus any spin–orbit shift from r²SCAN in VASP, lined up by the atoms' potentials in each slab's middle, and followed to the interface along any field there.", "check_against_measurements": {"summary": "The valence offsets were compared with published measurements on 103 pairs, whatever face was measured, and the conduction offsets on 40, many of them derived from measured gaps. They were 0.91 and 0.93 eV off (root mean square). Half of the valence offsets were within 0.38 eV, but 19 missed by over 1 eV, and the worst by 3.9 eV. Sorted afterwards, those with a face that is said to be made neutral by a partly filled plane, or with a warning of a field, did no better than predicting no change, and those with a gap of over 6 eV were about 1.2 eV off. The work and the dipole are unchecked. About a fifth of the library was added after this comparison: most of its magnets, ordered alloys and semimetals, every crystal of over 24 atoms, and those with Pr, Nd or a noble gas.", "properties": {"valence offset": {"bar": "missed, with a mean error in a change of 0.92 eV, against a bar of 0.35 and 1.76 for predicting no change", "least_change_taken_as_resolved": "0.95 eV"}, "conduction offset": {"bar": "missed, with a mean error in a change of 0.70 eV, against a bar of 0.35 and 1.42 for predicting no change", "least_change_taken_as_resolved": "0.95 eV"}}}, "known_limit": "Our DFT code often warns that a k-mesh, which is shifted off Γ, lacks the crystal's symmetry. For 107 bulk crystals with that warning, the HSE06 gaps were within 0.1 eV of VASP's. Its effect on the slabs is untested.", "warnings": ["Nothing tests how far the two crystals would react in time, or whether this interface could be grown. Other faces, endings or oxygen contents can give very different values."], "caution": "Some of these results are doubtful; see the notes after them.", "substrate": {"formula": "MgSiAs2", "space_group": "I-42d", "lattice_lengths_A": [5.901, 5.901, 10.67], "face": "(001)", "cells_in_the_ending": 1, "outer_planes_before_relaxing": "As, MgSi at 1.3 Å, As₂ at 2.7 Å (the cut goes through a plane of As₂, and leaves it partly filled, with As)", "on_the_relaxed_bare_face": "each element's outermost atom lies at a depth of 0.0 Å for As, 1.3 Å for Mg and 1.6 Å for Si", "hse06_gap_eV": 1.76, "r2scan_rvv10_gap_without_spin_orbit_coupling_eV": 1.47, "spin_orbit_coupling_included": true, "bare_ionisation_energy_eV": 5.59, "bare_electron_affinity_eV": 3.84}, "film": {"formula": "Te", "space_group": "P3_121", "lattice_lengths_A": [4.467, 4.467, 5.95], "face": "(10-10)", "cells_in_the_ending": 1, "outer_planes_before_relaxing": "Te, Te at 1.0 Å, Te at 2.1 Å", "note": "The lattice lengths are the unstrained crystal's, and the bare levels the strained film's.", "hse06_gap_eV": 0.41, "r2scan_rvv10_gap_without_spin_orbit_coupling_eV": 0.34, "spin_orbit_coupling_included": true, "bare_ionisation_energy_eV": 4.67, "bare_electron_affinity_eV": 4.26}, "fit": "4 cells of Te(10-10) on 3 of MgSiAs₂(001), with [0001] along [100], in 104.5 Å² and 180 atoms; the film is strained by −0.8% and −0.9% in the plane and +1.3% along its normal", "values": {"valence_offset_eV": 0.54, "conduction_offset_eV": -0.81, "work_of_separation_J_per_m2": 0.8, "shortest_distance_across_A": 2.5, "interface_dipole_eV": -0.38, "alignment": "straddling (type I), with the lower conduction edge in Te and the higher valence edge in Te"}, "standard_errors": {}, "definitions": {"valence_offset_eV": "The film's valence edge less the substrate's.", "conduction_offset_eV": "The film's conduction edge less the substrate's.", "work_of_separation_J_per_m2": "The energy to part the interface into two relaxed slabs, with the film still strained.", "shortest_distance_across_A": "The shortest distance between an atom of the substrate and one of the film.", "interface_dipole_eV": "How far joining raises the film's levels against the substrate's, from where a common vacuum level puts them."}, "search": ["the learned potential PET-MAD, with D3's dispersion, relaxed 32 placings, and has a work of separation of 0.87 J/m² for this one", "MgSiAs₂ ends, before relaxing and in one cell of its face, in As, MgSi at 1.3 Å, As₂ at 2.7 Å (the cut goes through a plane of As₂, and leaves it partly filled, with As)", "Te ends, before relaxing and in one cell of its face, in Te, Te at 1.0 Å, Te at 2.1 Å", "Te is chiral, and the search may have laid it in either hand"], "other_endings": [], "bonding": "shortest distance across 2.50 Å (Te–Si, the film's atom first); contacts within 1.17 times their covalent radii and 0.7 Å of both atoms' shortest: Te–Si 2.9 per nm² at 2.50–2.70 Å, Te–As 3.8 per nm² at 2.56–2.74 Å, Te–Mg 2.9 per nm² at 2.77–2.81 Å", "structure": {"cell_A": [[5.901, 0.0, 0.0], [0.0, 17.702, 0.0], [0.0, 0.0, 60.48]], "symbols": "As Mg Si As As Mg Si As As Mg Si As As Mg Si As As Mg Si As As Mg Si As As Mg Si As As Mg Si As As Mg Si As As Mg Si As As Mg Si As As Mg Si As As Mg Si As As Mg Si As As Mg Si As As Mg Si As As Mg Si As As Mg Si As As Mg Si As As Mg Si As As Mg Si As As Mg Si As As Mg Si As As Mg Si As As Mg Si As As Mg Si As As Mg Si As Te Te Te Te Te Te Te Te Te Te Te Te Te Te Te Te Te Te Te Te Te Te Te Te Te Te Te Te Te Te Te Te Te Te Te Te Te Te Te Te Te Te Te Te Te Te Te Te Te Te Te Te Te Te Te Te Te Te Te Te Te Te Te Te Te Te Te Te Te Te Te Te", "substrate_atoms": 108, "positions_from_the_learned_potential_A": [[1.15, 3.68, 6.53], [0.34, 17.45, 7.95], [2.47, 3.3, 8.23], [1.7, 1.44, 9.39], [4.2, 4.5, 9.3], [5.84, 2.93, 10.65], [2.97, 0.0, 10.76], [4.43, 1.27, 12.08], [1.45, 4.61, 12.02], [2.95, 2.95, 13.38], [0.0, 0.0, 13.38], [4.64, 4.43, 14.71], [1.26, 1.48, 14.71], [2.95, 0.0, 16.05], [0.0, 2.95, 16.05], [1.48, 4.21, 17.38], [4.43, 1.69, 17.38], [0.0, 0.0, 18.71], [2.95, 2.95, 18.71], [1.69, 1.48, 20.05], [4.21, 4.43, 20.05], [0.0, 2.95, 21.38], [2.95, 0.0, 21.38], [4.43, 1.26, 22.72], [1.48, 4.64, 22.72], [2.95, 2.95, 24.05], [0.0, 0.0, 24.05], [4.64, 4.41, 25.38], [1.26, 1.47, 25.41], [2.95, 0.0, 26.8], [5.87, 2.93, 26.76], [1.46, 4.2, 28.06], [4.43, 1.66, 28.15], [5.89, 0.0, 29.65], [2.91, 2.96, 29.46], [3.71, 4.97, 30.42], [1.15, 9.58, 6.53], [0.34, 5.65, 7.95], [2.47, 9.2, 8.23], [1.7, 7.34, 9.39], [4.2, 10.4, 9.3], [5.84, 8.84, 10.65], [2.97, 5.9, 10.76], [4.43, 7.18, 12.08], [1.45, 10.51, 12.02], [2.95, 8.85, 13.38], [0.0, 5.9, 13.38], [4.64, 10.33, 14.71], [1.26, 7.38, 14.71], [2.95, 5.9, 16.05], [0.0, 8.85, 16.05], [1.48, 10.11, 17.38], [4.43, 7.59, 17.38], [0.0, 5.9, 18.71], [2.95, 8.85, 18.71], [1.69, 7.38, 20.05], [4.21, 10.33, 20.05], [0.0, 8.85, 21.38], [2.95, 5.9, 21.38], [4.43, 7.16, 22.72], [1.48, 10.54, 22.72], [2.95, 8.85, 24.05], [0.0, 5.9, 24.05], [4.64, 10.31, 25.32], [1.25, 7.37, 25.37], [2.94, 5.88, 26.72], [5.84, 8.82, 26.67], [1.48, 10.14, 27.83], [4.4, 7.59, 28.06], [0.07, 5.92, 29.48], [2.83, 8.91, 29.27], [4.0, 10.64, 30.46], [1.15, 15.48, 6.53], [0.34, 11.55, 7.95], [2.47, 15.1, 8.23], [1.7, 13.25, 9.39], [4.2, 16.31, 9.3], [5.84, 14.74, 10.65], [2.97, 11.81, 10.76], [4.43, 13.08, 12.08], [1.45, 16.41, 12.02], [2.95, 14.75, 13.38], [0.0, 11.8, 13.38], [4.64, 16.23, 14.71], [1.26, 13.28, 14.71], [2.95, 11.8, 16.05], [0.0, 14.75, 16.05], [1.48, 16.01, 17.38], [4.43, 13.49, 17.38], [0.0, 11.8, 18.71], [2.95, 14.75, 18.71], [1.69, 13.28, 20.05], [4.21, 16.23, 20.05], [0.0, 14.75, 21.38], [2.95, 11.8, 21.38], [4.43, 13.06, 22.72], [1.48, 16.44, 22.72], [2.95, 14.75, 24.05], [0.0, 11.8, 24.05], [4.63, 16.24, 25.39], [1.25, 13.31, 25.34], [2.97, 11.83, 26.56], [0.04, 14.79, 26.71], [1.48, 15.98, 28.16], [4.49, 13.43, 27.94], [0.11, 11.79, 29.25], [3.08, 14.68, 29.33], [3.93, 16.26, 30.83], [2.79, 8.52, 53.95], [4.79, 6.83, 53.02], [0.86, 8.58, 51.9], [2.93, 6.38, 49.97], [4.93, 9.05, 48.94], [1.0, 6.4, 47.9], [2.96, 8.6, 46.06], [4.93, 6.84, 45.02], [1.0, 8.61, 43.98], [2.96, 6.39, 42.14], [4.93, 9.05, 41.1], [1.0, 6.4, 40.06], [2.96, 8.6, 38.22], [4.93, 6.84, 37.19], [1.01, 8.66, 36.1], [2.65, 6.24, 34.15], [4.62, 9.48, 32.71], [1.53, 7.72, 31.02], [2.79, 12.95, 53.95], [4.79, 11.26, 53.02], [0.86, 13.01, 51.9], [2.93, 10.8, 49.97], [4.93, 13.47, 48.94], [1.0, 10.82, 47.9], [2.96, 13.03, 46.06], [4.93, 11.26, 45.02], [1.0, 13.04, 43.98], [2.96, 10.82, 42.14], [4.93, 13.47, 41.1], [1.0, 10.82, 40.06], [2.96, 13.03, 38.22], [4.93, 11.26, 37.19], [1.06, 13.11, 36.04], [2.64, 10.82, 34.17], [4.62, 13.13, 33.63], [2.17, 12.71, 30.88], [2.79, 17.38, 53.95], [4.79, 15.68, 53.02], [0.86, 17.44, 51.9], [2.93, 15.23, 49.97], [4.93, 0.2, 48.94], [1.0, 15.25, 47.9], [2.96, 17.46, 46.06], [4.93, 15.69, 45.02], [1.0, 17.46, 43.98], [2.96, 15.24, 42.14], [4.93, 0.2, 41.1], [1.0, 15.25, 40.06], [2.96, 17.46, 38.22], [4.93, 15.69, 37.19], [1.01, 17.53, 35.99], [2.83, 15.07, 34.39], [5.05, 0.06, 33.61], [0.15, 15.1, 31.85], [2.79, 4.1, 53.95], [4.79, 2.41, 53.02], [0.86, 4.16, 51.9], [2.93, 1.95, 49.97], [4.93, 4.62, 48.94], [1.0, 1.97, 47.9], [2.96, 4.18, 46.06], [4.93, 2.41, 45.02], [1.0, 4.19, 43.98], [2.96, 1.97, 42.14], [4.93, 4.62, 41.1], [1.0, 1.97, 40.06], [2.96, 4.18, 38.22], [4.93, 2.41, 37.19], [1.3, 4.45, 35.85], [3.34, 1.87, 34.74], [4.53, 4.62, 32.81], [1.77, 1.55, 31.18]], "relaxed_positions_A": [[1.15, 3.68, 6.53], [0.34, 17.45, 7.95], [2.47, 3.3, 8.23], [1.7, 1.44, 9.39], [4.2, 4.5, 9.3], [5.84, 2.93, 10.65], [2.97, 0.0, 10.76], [4.43, 1.27, 12.08], [1.45, 4.61, 12.02], [2.95, 2.95, 13.38], [0.0, 0.0, 13.38], [4.64, 4.43, 14.71], [1.26, 1.48, 14.71], [2.95, 0.0, 16.05], [0.0, 2.95, 16.05], [1.48, 4.21, 17.38], [4.43, 1.69, 17.38], [0.0, 0.0, 18.71], [2.95, 2.95, 18.71], [1.69, 1.48, 20.05], [4.21, 4.43, 20.05], [0.0, 2.95, 21.38], [2.95, 0.0, 21.38], [4.43, 1.26, 22.72], [1.48, 4.64, 22.72], [2.95, 2.95, 24.05], [0.0, 0.0, 24.05], [4.63, 4.42, 25.39], [1.25, 1.47, 25.42], [2.94, 0.0, 26.8], [5.84, 2.92, 26.77], [1.42, 4.21, 28.09], [4.4, 1.66, 28.18], [5.88, 0.0, 29.65], [2.86, 2.96, 29.49], [3.63, 5.0, 30.45], [1.15, 9.58, 6.53], [0.34, 5.65, 7.95], [2.47, 9.2, 8.23], [1.7, 7.34, 9.39], [4.2, 10.4, 9.3], [5.84, 8.84, 10.65], [2.97, 5.9, 10.76], [4.43, 7.18, 12.08], [1.45, 10.51, 12.02], [2.95, 8.85, 13.38], [0.0, 5.9, 13.38], [4.64, 10.33, 14.71], [1.26, 7.38, 14.71], [2.95, 5.9, 16.05], [0.0, 8.85, 16.05], [1.48, 10.11, 17.38], [4.43, 7.59, 17.38], [0.0, 5.9, 18.71], [2.95, 8.85, 18.71], [1.69, 7.38, 20.05], [4.21, 10.33, 20.05], [0.0, 8.85, 21.38], [2.95, 5.9, 21.38], [4.43, 7.16, 22.72], [1.48, 10.54, 22.72], [2.95, 8.85, 24.05], [0.0, 5.9, 24.05], [4.63, 10.31, 25.32], [1.25, 7.37, 25.38], [2.92, 5.87, 26.73], [5.84, 8.83, 26.66], [1.44, 10.14, 27.86], [4.41, 7.59, 28.06], [0.01, 5.93, 29.5], [2.83, 8.89, 29.25], [3.97, 10.67, 30.39], [1.15, 15.48, 6.53], [0.34, 11.55, 7.95], [2.47, 15.1, 8.23], [1.7, 13.25, 9.39], [4.2, 16.31, 9.3], [5.84, 14.74, 10.65], [2.97, 11.81, 10.76], [4.43, 13.08, 12.08], [1.45, 16.41, 12.02], [2.95, 14.75, 13.38], [0.0, 11.8, 13.38], [4.64, 16.23, 14.71], [1.26, 13.28, 14.71], [2.95, 11.8, 16.05], [0.0, 14.75, 16.05], [1.48, 16.01, 17.38], [4.43, 13.49, 17.38], [0.0, 11.8, 18.71], [2.95, 14.75, 18.71], [1.69, 13.28, 20.05], [4.21, 16.23, 20.05], [0.0, 14.75, 21.38], [2.95, 11.8, 21.38], [4.43, 13.06, 22.72], [1.48, 16.44, 22.72], [2.95, 14.75, 24.05], [0.0, 11.8, 24.05], [4.62, 16.25, 25.39], [1.25, 13.31, 25.34], [2.96, 11.81, 26.58], [0.03, 14.8, 26.68], [1.45, 15.98, 28.14], [4.49, 13.43, 27.92], [0.11, 11.84, 29.28], [3.06, 14.68, 29.28], [3.88, 16.26, 30.82], [3.02, 8.59, 54.13], [5.02, 6.9, 53.2], [1.09, 8.65, 52.08], [3.16, 6.45, 50.15], [5.16, 9.12, 49.12], [1.23, 6.47, 48.08], [3.19, 8.67, 46.24], [5.16, 6.91, 45.21], [1.23, 8.68, 44.16], [3.19, 6.46, 42.32], [5.16, 9.12, 41.29], [1.23, 6.47, 40.24], [3.19, 8.67, 38.4], [5.16, 6.91, 37.37], [1.26, 8.73, 36.31], [2.94, 6.33, 34.3], [4.67, 9.65, 32.69], [1.62, 7.62, 31.04], [3.02, 13.02, 54.13], [5.02, 11.33, 53.2], [1.09, 13.08, 52.08], [3.16, 10.87, 50.15], [5.16, 13.54, 49.12], [1.23, 10.89, 48.08], [3.19, 13.1, 46.24], [5.16, 11.33, 45.21], [1.23, 13.11, 44.16], [3.19, 10.89, 42.32], [5.16, 13.54, 41.29], [1.23, 10.89, 40.24], [3.19, 13.1, 38.4], [5.16, 11.33, 37.37], [1.22, 13.13, 36.29], [2.76, 10.9, 34.31], [4.7, 13.19, 33.71], [2.2, 12.7, 30.9], [3.02, 17.45, 54.13], [5.02, 15.75, 53.2], [1.09, 17.51, 52.08], [3.16, 15.3, 50.15], [5.16, 0.27, 49.12], [1.23, 15.32, 48.08], [3.19, 17.53, 46.24], [5.16, 15.76, 45.21], [1.23, 17.53, 44.16], [3.19, 15.31, 42.32], [5.16, 0.27, 41.29], [1.23, 15.32, 40.24], [3.19, 17.53, 38.4], [5.16, 15.76, 37.37], [1.25, 17.56, 36.33], [2.97, 15.24, 34.42], [4.86, -0.25, 33.85], [0.1, 15.04, 31.68], [3.02, 4.17, 54.13], [5.02, 2.48, 53.2], [1.09, 4.23, 52.08], [3.16, 2.02, 50.15], [5.16, 4.69, 49.12], [1.23, 2.04, 48.08], [3.19, 4.25, 46.24], [5.16, 2.48, 45.21], [1.23, 4.26, 44.16], [3.19, 2.04, 42.32], [5.16, 4.69, 41.29], [1.23, 2.04, 40.24], [3.19, 4.25, 38.4], [5.16, 2.48, 37.37], [1.6, 4.56, 35.99], [3.7, 1.92, 34.93], [4.63, 4.66, 32.78], [1.74, 1.53, 31.22]], "largest_force_eV_per_A": 0.078}, "notes_on_the_results": {"warnings": ["MgSiAs₂'s bare levels, and so the dipole, are those of its partly filled plane, and may be far from a real surface's. So may the line-up, where the crystals hardly bond.", "The joined cell has next to no gap in r²SCAN, so the offsets depend on how the states there are filled.", "The joined cell has rearranged, moving an atom of Te in Te by 2.5 Å, and another search could end elsewhere.", "The crystals have begun to react or mix, and the values include that. These atoms have lost at least half of their shortest bonds to their own crystal, and are bonded to the other: 3 Te of Te (from Te to Si).", "Alone, the slab of MgSiAs₂ has rearranged, moving an atom of As by 1.5 Å. Its bare levels are that slab's, and the work is measured against it."]}, "run_times": ["structure search with the learned potential PET-MAD and D3 (180 atoms): 399 s on 16 vCPUs (AMD EPYC).", "r²SCAN+rVV10 potentials and edges of a bulk crystal in our DFT code, 2 runs (3 to 8 atoms): 4 to 14 s each on 16 vCPUs (AMD EPYC, Intel Xeon).", "HSE06 band edges of a bulk crystal in our DFT code, 2 runs (3 to 8 atoms): 7 to 16 s each on 16 vCPUs (AMD EPYC).", "r²SCAN+rVV10 relaxation of a slab in our DFT code, 3 runs (72 to 180 atoms): 86 to 3,142 s each on 16 vCPUs (AMD EPYC).", "r²SCAN+rVV10 single point of a slab in our DFT code, 3 runs (72 to 180 atoms): 46 to 873 s each on 16 vCPUs (AMD EPYC)."]}